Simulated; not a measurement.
{"material": "Ruddlesden–Popper Ba₄Ti₃O₁₀, stress-free", "wanted": "its energy against competing phases", "series": ["Ruddlesden–Popper A₄Ti₃O₁₀, stress-free: A changes", "Ruddlesden–Popper Baₙ₊₁TiₙO₃ₙ₊₁, stress-free: n changes", "Ruddlesden–Popper Ba₄M₃O₁₀, stress-free: M changes"], "method": "Plane-wave PAW DFT in VASP 6.6.1 (a patched build, r10), at 0 K and without spin, in a neutral periodic cell, Ba₈Ti₆O₂₀. It has a cutoff of 600 eV, mostly the GW potentials, a correction for Pulay stress, and 16 k-points, moved a quarter of a step off Γ. The learned potential PET-MAD searched for distortions from 34 shaken starts, and PBEsol relaxed its lowest 3 minima and went on from the lowest. Each functional relaxed the atoms and the lattice itself, and went on downhill wherever a vibration at Γ was unstable, alone or with a strain, whose stiffness was taken from the learned potential. So only distortions with this cell's period were tried. Each other phase has its own search and relaxations, in a cell and on a k-mesh of its own. HSE06's energies are for the r²SCAN+rVV10 structures, as PBEsol's on a fine k-mesh plus the hybrid's change from it on a coarse one.", "definitions": "A formula unit is that of the undoped host, Ba₄Ti₃O₁₀, with its share of any added or missing atoms. Energies have no zero-point or thermal part, and no surfaces. A cell's framework is the bonds of the cations on Ti's sites, up to 1.3 times each one's mean length. The cell counts as its phase while it keeps most of the ideal framework's bonds, gains few others, and keeps roughly its shape, so it may be tilted, distorted, or rebuilt around a dopant. Coordinations are Hoppe's effective ones. Other compounds of these elements, which weren't tried, may lie lower.", "known_errors": ["These energies have no check against measurements for such oxides.", "In four cases, finer k-meshes moved these energies by up to 1.5 meV per formula unit (6% of that difference), and HSE06's by up to 4 meV (1% of that one).", "The learned potential slightly favours polar forms. Of the first 135 cells that were searched again from another seed, two ended lower, by 1 and 4 meV per formula unit. "], "a_formula_unit_could_split_into": {"perovskite BaTiO₃": 3.0, "rock-salt BaO": 1.0}, "its energy over the compounds into which it could split, in meV per formula unit": {"r²SCAN+rVV10": -381.0, "PBEsol": -397.0, "LDA": -416.3, "HSE06": -404.0, "methods_agree_on_the_sign": "yes"}, "each_phase_in_r²SCAN+rVV10": {"Ruddlesden–Popper": {"space_group": "Fmm2", "a_b_c_A": [4.015, 4.015, 29.118], "volume_per_formula_unit_A3": 234.68, "mean_bond_A_and_coordination": {"Ba": [2.808, 10.4], "Ti": [1.967, 5.5]}, "framework's_bonds": {"ideal": 36, "lost": 0, "new": 0}, "largest_shift_from_an_ideal_site_A": 0.15, "HSE06_gap_eV": 3.75}, "perovskite BaTiO₃": {"space_group": "R3m", "a_b_c_A": [4.005, 4.005, 4.007], "volume_per_formula_unit_A3": 64.27, "mean_bond_A_and_coordination": {"Ba": [2.829, 11.9], "Ti": [1.952, 5.1]}, "framework's_bonds": {"ideal": 24, "lost": 0, "new": 0}, "largest_shift_from_an_ideal_site_A": 0.19, "HSE06_gap_eV": 3.87}, "rock-salt BaO": {"space_group": "Fm-3m", "a_b_c_A": [5.521, 5.521, 5.521], "volume_per_formula_unit_A3": 42.08, "mean_bond_A_and_coordination": {"Ba": [2.761, 6.0]}, "framework's_bonds": {"ideal": 48, "lost": 0, "new": 0}, "largest_shift_from_an_ideal_site_A": 0.0, "HSE06_gap_eV": 3.31}}, "run_times": ["a search with the learned potential PET-MAD, 3 runs (16 to 34 atoms): 40 to 143 s each on 16 vCPUs (AMD EPYC).", "PBEsol relaxation in VASP, 5 runs (34 atoms): 469 to 1,261 s each on 32 vCPUs (AMD EPYC, Intel Xeon).", "PBEsol forces on displaced atoms in VASP, 4 runs (34 atoms): 1,616 to 2,068 s each on 32 vCPUs (AMD EPYC).", "r²SCAN+rVV10 relaxation in VASP (34 atoms): 1,880 s on 32 vCPUs (AMD EPYC).", "PBEsol permittivity and Born charges by perturbation theory in VASP, 2 runs (34 atoms): 1,608 to 1,864 s each on 32 vCPUs (AMD EPYC).", "r²SCAN+rVV10 forces on displaced atoms in VASP, 3 runs (34 atoms): 1,026 to 1,718 s each on 32 vCPUs (AMD EPYC).", "r²SCAN+rVV10 relaxation under constant forces in VASP, 9 runs (34 atoms): 1,118 to 3,632 s each on 32 vCPUs (AMD EPYC, Intel Xeon).", "r²SCAN+rVV10 levels on a fine mesh in VASP (34 atoms): 476 s on 32 vCPUs (AMD EPYC).", "PBEsol relaxation under constant forces in VASP, 3 runs (34 atoms): 495 to 1,225 s each on 32 vCPUs (AMD EPYC, Intel Xeon).", "PBEsol levels on a fine mesh in VASP, 2 runs (34 atoms): 262 to 309 s each on 32 vCPUs (AMD EPYC, Intel Xeon).", "LDA relaxation in VASP (34 atoms): 762 s on 32 vCPUs (AMD EPYC).", "LDA forces on displaced atoms in VASP, 2 runs (34 atoms): 330 to 1,612 s each on 32 vCPUs (AMD EPYC).", "LDA permittivity and Born charges by perturbation theory in VASP (34 atoms): 2,071 s on 32 vCPUs (AMD EPYC).", "LDA relaxation under constant forces in VASP, 2 runs (34 atoms): 762 to 1,200 s each on 32 vCPUs (AMD EPYC).", "LDA levels on a fine mesh in VASP (34 atoms): 273 s on 32 vCPUs (AMD EPYC).", "HSE06 single point in VASP, 3 runs (16 to 34 atoms): 410 to 1,433 s each on 32 vCPUs (AMD EPYC, Intel Xeon).", "dielectric-dependent hybrid single point in VASP (34 atoms): 1,223 s on 32 vCPUs (AMD EPYC).", "PBEsol relaxation in VASP, 6 runs (16 to 20 atoms): 166 to 265 s each on 16 vCPUs (AMD EPYC, Intel Xeon).", "PBEsol forces on displaced atoms in VASP, 3 runs (16 to 20 atoms): 486 to 845 s each on 16 vCPUs (AMD EPYC).", "r²SCAN+rVV10 relaxation in VASP, 2 runs (16 to 20 atoms): 628 to 1,218 s each on 16 vCPUs (AMD EPYC).", "PBEsol permittivity and Born charges by perturbation theory in VASP, 2 runs (16 to 20 atoms): 1,070 to 1,120 s each on 16 vCPUs (AMD EPYC, Intel Xeon).", "r²SCAN+rVV10 forces on displaced atoms in VASP, 4 runs (16 to 20 atoms): 663 to 1,448 s each on 16 vCPUs (AMD EPYC).", "LDA relaxation in VASP, 2 runs (16 to 20 atoms): 174 to 287 s each on 16 vCPUs (AMD EPYC, Intel Xeon).", "LDA forces on displaced atoms in VASP, 2 runs (16 to 20 atoms): 439 to 547 s each on 16 vCPUs (AMD EPYC).", "PBEsol levels on a fine mesh in VASP, 2 runs (16 to 20 atoms): 188 to 291 s each on 16 vCPUs (AMD EPYC)."]}